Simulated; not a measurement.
{"material": "P2₁ Te₂O₅(100) on P4₁2₁2 TeO₂(100)", "family": "junctions of semiconductors and insulators", "design": {"substrate": "TeO2", "film": "Te2O5", "fit": 1}, "method": "One abrupt interface between two stoichiometric slabs in vacuum, at 0 K, with the film strained to the substrate. Indices are on the axes of each space group's standard setting. Each crystal was relaxed beforehand in r²SCAN+rVV10 in VASP. The learned potential PET-MAD ranked its faces and endings, and with D3 chose the arrangement, and but for magnetic metals and some other magnets set the film's thinning and inner displacements and each slab's far face, which DFT holds as they are. r²SCAN+rVV10 in our DFT code (PAW, 480 eV, dipole correction) relaxed up to 6 Å on each side of the interface, and the same atoms of each slab alone, for up to three pairs of endings. The values are those of the pair with the highest work of separation less the cost of its two cuts, which is the potential's less what the bare slabs gain in DFT. Band edges are those of the unstrained bulk crystals in HSE06, plus any spin–orbit shift from r²SCAN in VASP, lined up by the atoms' potentials in each slab's middle, and followed to the interface along any field there.", "check_against_measurements": {"summary": "The valence offsets were compared with published measurements on 103 pairs, whatever face was measured, and the conduction offsets on 40, many of them derived from measured gaps. They were 0.91 and 0.93 eV off (root mean square). Half of the valence offsets were within 0.38 eV, but 19 missed by over 1 eV, and the worst by 3.9 eV. Sorted afterwards, those with a face that is said to be made neutral by a partly filled plane, or with a warning of a field, did no better than predicting no change, and those with a gap of over 6 eV were about 1.2 eV off. The work and the dipole are unchecked. About a fifth of the library was added after this comparison: most of its magnets, ordered alloys and semimetals, every crystal of over 24 atoms, and those with Pr, Nd or a noble gas.", "properties": {"valence offset": {"bar": "missed, with a mean error in a change of 0.92 eV, against a bar of 0.35 and 1.76 for predicting no change", "least_change_taken_as_resolved": "0.95 eV"}, "conduction offset": {"bar": "missed, with a mean error in a change of 0.70 eV, against a bar of 0.35 and 1.42 for predicting no change", "least_change_taken_as_resolved": "0.95 eV"}}}, "warnings": ["Nothing tests how far the two crystals would react in time, or whether this interface could be grown. Other faces, endings or oxygen contents can give very different values."], "caution": "Some of these results are doubtful; see the notes after them.", "substrate": {"formula": "TeO2", "space_group": "P4_12_12", "lattice_lengths_A": [4.776, 4.776, 7.6], "face": "(100)", "cells_in_the_ending": 1, "outer_planes_before_relaxing": "Te, O at 0.5 Å, O₂ at 1.1 Å, O at 1.6 Å (the cut goes through a plane of Te₂, and leaves it partly filled, with Te)", "on_the_relaxed_bare_face": "each element's outermost atom lies at a depth of 0.0 Å for Te and 0.2 Å for O", "hse06_gap_eV": 4.13, "r2scan_rvv10_gap_without_spin_orbit_coupling_eV": 3.46, "spin_orbit_coupling_included": true, "bare_ionisation_energy_eV": 6.53, "bare_electron_affinity_eV": 2.41}, "film": {"formula": "Te2O5", "space_group": "P2_1", "lattice_lengths_A": [5.371, 4.681, 7.903], "face": "(100)", "cells_in_the_ending": 1, "outer_planes_before_relaxing": "O, O at 1.0 Å, Te at 1.4 Å, TeO₂ at 2.0 Å", "on_the_relaxed_bare_face": "each element's outermost atom lies at a depth of 0.0 Å for O and 1.6 Å for Te", "note": "The lattice lengths are the unstrained crystal's, and the bare levels the strained film's.", "hse06_gap_eV": 3.33, "r2scan_rvv10_gap_without_spin_orbit_coupling_eV": 2.56, "spin_orbit_coupling_included": true, "bare_ionisation_energy_eV": 9.53, "bare_electron_affinity_eV": 6.2}, "fit": "1 cell of Te₂O₅(100) on 1 of TeO₂(100), with [010] along [010], in 36.3 Å² and 104 atoms; the film is strained by +2.0% and −3.8% in the plane and −0.5% along its normal", "values": {"valence_offset_eV": -1.02, "conduction_offset_eV": -1.81, "work_of_separation_J_per_m2": 1.0, "shortest_distance_across_A": 1.94, "interface_dipole_eV": 1.98, "alignment": "staggered (type II), with the lower conduction edge in Te₂O₅ and the higher valence edge in TeO₂"}, "standard_errors": {}, "definitions": {"valence_offset_eV": "The film's valence edge less the substrate's.", "conduction_offset_eV": "The film's conduction edge less the substrate's.", "work_of_separation_J_per_m2": "The energy to part the interface into two relaxed slabs, with the film still strained.", "shortest_distance_across_A": "The shortest distance between an atom of the substrate and one of the film.", "interface_dipole_eV": "How far joining raises the film's levels against the substrate's, from where a common vacuum level puts them."}, "search": ["the learned potential PET-MAD, with D3's dispersion, relaxed 64 placings of 2 pairs of endings, and has a work of separation of 1.05 J/m² for this one", "TeO₂ ends, before relaxing and in one cell of its face, in Te, O at 0.5 Å, O₂ at 1.1 Å, O at 1.6 Å (the cut goes through a plane of Te₂, and leaves it partly filled, with Te)", "Te₂O₅ ends, before relaxing and in one cell of its face, in O, O at 1.0 Å, Te at 1.4 Å, TeO₂ at 2.0 Å", "Te₂O₅ is chiral, and the search may have laid it in either hand"], "other_endings": ["in the same DFT with Te₂O₅ ending in O, O at 0.6 Å, Te at 1.1 Å, TeO₂ at 1.7 Å, which ranks 0.46 J/m² behind: valence offset −1.40 eV, conduction offset −2.19 eV, dipole +1.60 eV and work of separation 0.53 J/m², with a bare ionisation energy of 9.53 eV for Te₂O₅ and Te–O nearest across (its joined cell's furthest atom, of O, moved 1.57 Å; less sure, for a rearranged joined cell, a rearranged bare slab, the start of a reaction or of mixing and a slab that may have changed form)"], "bonding": "shortest distance across 1.94 Å (Te–O, the film's atom first); contacts within 1.17 times their covalent radii and 0.7 Å of both atoms' shortest: Te–O 2.8 per nm² at 1.94 Å, O–Te 2.8 per nm² at 2.28 Å", "structure": {"cell_A": [[4.776, 0.0, 0.0], [0.0, 7.6, 0.0], [0.0, 0.0, 53.76]], "symbols": "Te O O O O Te Te O O O O Te Te O O O O Te Te O O O O Te Te O O O O Te Te O O O O Te Te O O O O Te Te O O O O Te O O Te O Te O O O O Te O Te O O O O Te O Te O O O O Te O Te O O O O Te O Te O O O O Te O Te O O O O Te O Te O O O O Te O Te O O", "substrate_atoms": 48, "positions_from_the_learned_potential_A": [[4.68, 7.51, 6.59], [3.18, 6.4, 6.76], [1.65, 4.14, 7.56], [4.06, 1.51, 7.33], [0.88, 6.99, 8.15], [2.24, 5.55, 8.54], [2.48, 2.03, 8.8], [3.62, 3.41, 9.38], [0.72, 5.25, 9.98], [3.12, 0.58, 9.89], [1.24, 2.41, 10.44], [0.12, 3.82, 11.05], [4.64, 0.01, 11.21], [3.52, 6.19, 11.76], [1.73, 4.29, 12.31], [4.12, 1.41, 12.39], [1.16, 7.11, 12.88], [2.28, 5.7, 13.43], [2.5, 1.9, 13.65], [3.62, 3.31, 14.2], [0.66, 5.21, 14.7], [3.04, 0.49, 14.77], [1.23, 2.39, 15.27], [0.11, 3.8, 15.82], [4.67, 0.0, 16.04], [3.54, 6.19, 16.59], [1.73, 4.29, 17.08], [4.12, 1.41, 17.16], [1.16, 7.11, 17.66], [2.28, 5.7, 18.21], [2.5, 1.9, 18.43], [3.62, 3.31, 18.97], [0.66, 5.21, 19.47], [3.04, 0.49, 19.55], [1.23, 2.37, 20.08], [0.15, 3.82, 20.67], [4.68, 0.03, 20.84], [3.67, 6.16, 21.42], [1.71, 4.38, 21.86], [3.91, 1.42, 21.91], [1.34, 7.32, 22.38], [2.28, 5.8, 23.03], [2.97, 1.62, 23.68], [4.44, 3.02, 23.71], [0.67, 5.52, 24.27], [3.47, 7.55, 24.23], [1.35, 3.5, 25.89], [4.49, 4.19, 25.24], [0.5, 5.52, 47.17], [3.47, 7.2, 45.99], [4.6, 5.74, 45.53], [0.73, 4.1, 44.94], [2.46, 1.04, 44.95], [4.03, 2.07, 44.89], [0.97, 6.72, 44.31], [3.31, 5.09, 44.15], [1.63, 2.07, 43.37], [0.09, 3.16, 43.38], [3.15, 0.08, 43.4], [2.21, 6.12, 42.83], [1.34, 4.54, 42.35], [1.18, 7.25, 41.64], [3.58, 5.79, 41.52], [3.78, 0.94, 40.77], [4.59, 6.93, 40.31], [0.78, 5.37, 39.74], [2.55, 2.28, 39.74], [4.06, 3.37, 39.67], [1.0, 0.34, 39.08], [3.39, 6.37, 38.85], [1.69, 3.34, 38.25], [0.17, 4.43, 38.19], [3.17, 1.34, 38.19], [2.2, 7.38, 37.62], [1.39, 5.76, 37.16], [1.15, 0.98, 36.5], [3.54, 7.08, 36.28], [3.78, 2.3, 35.61], [4.59, 0.68, 35.16], [0.78, 6.72, 34.58], [2.55, 3.63, 34.58], [4.06, 4.73, 34.52], [1.0, 1.69, 33.92], [3.39, 0.12, 33.7], [1.69, 4.69, 33.09], [0.17, 5.78, 33.03], [3.17, 2.69, 33.03], [2.2, 1.13, 32.46], [1.39, 7.11, 32.01], [1.19, 2.27, 31.24], [3.57, 0.81, 31.13], [3.73, 3.55, 30.4], [4.58, 1.95, 29.95], [0.78, 0.4, 29.33], [2.47, 4.9, 29.37], [3.97, 6.04, 29.32], [0.93, 2.96, 28.64], [3.35, 1.37, 28.48], [1.57, 5.91, 27.82], [0.07, 7.07, 27.78], [3.15, 3.95, 27.81], [2.19, 2.35, 27.25], [1.26, 0.82, 26.7], [3.5, 2.19, 25.87]], "relaxed_positions_A": [[4.68, 7.51, 6.59], [3.18, 6.4, 6.76], [1.65, 4.14, 7.56], [4.06, 1.51, 7.33], [0.88, 6.99, 8.15], [2.24, 5.55, 8.54], [2.48, 2.03, 8.8], [3.62, 3.41, 9.38], [0.72, 5.25, 9.98], [3.12, 0.58, 9.89], [1.24, 2.41, 10.44], [0.12, 3.82, 11.05], [4.64, 0.01, 11.21], [3.52, 6.19, 11.76], [1.73, 4.29, 12.31], [4.12, 1.41, 12.39], [1.16, 7.11, 12.88], [2.28, 5.7, 13.43], [2.5, 1.9, 13.65], [3.62, 3.31, 14.2], [0.66, 5.21, 14.7], [3.04, 0.49, 14.77], [1.23, 2.39, 15.27], [0.11, 3.8, 15.82], [4.67, 0.0, 16.04], [3.54, 6.19, 16.59], [1.73, 4.29, 17.08], [4.12, 1.41, 17.16], [1.16, 7.11, 17.66], [2.28, 5.7, 18.21], [2.5, 1.9, 18.43], [3.62, 3.31, 18.97], [0.66, 5.21, 19.47], [3.04, 0.49, 19.55], [1.22, 2.37, 20.09], [0.14, 3.82, 20.64], [4.68, 0.02, 20.79], [3.67, 6.17, 21.42], [1.72, 4.38, 21.84], [3.93, 1.42, 21.88], [1.35, 7.33, 22.36], [2.25, 5.79, 23.0], [2.96, 1.61, 23.57], [4.41, 3.01, 23.74], [0.63, 5.49, 24.19], [3.48, 7.63, 24.27], [1.27, 3.61, 25.95], [4.42, 4.24, 25.21], [0.44, 5.69, 47.19], [3.41, 7.36, 46.01], [4.54, 5.9, 45.55], [0.67, 4.27, 44.95], [2.39, 1.2, 44.97], [3.97, 2.24, 44.91], [0.91, 6.89, 44.33], [3.25, 5.26, 44.17], [1.56, 2.24, 43.39], [0.03, 3.33, 43.4], [3.09, 0.24, 43.41], [2.14, 6.28, 42.85], [1.28, 4.71, 42.37], [1.12, 7.42, 41.66], [3.52, 5.96, 41.54], [3.72, 1.11, 40.79], [4.53, 7.09, 40.33], [0.72, 5.54, 39.76], [2.48, 2.45, 39.76], [4.0, 3.54, 39.69], [0.94, 0.51, 39.1], [3.33, 6.54, 38.87], [1.62, 3.5, 38.27], [0.1, 4.59, 38.2], [3.11, 1.5, 38.21], [2.14, 7.55, 37.64], [1.33, 5.93, 37.18], [1.09, 1.15, 36.52], [3.48, 7.25, 36.3], [3.72, 2.46, 35.63], [4.53, 0.85, 35.18], [0.72, 6.89, 34.6], [2.48, 3.8, 34.6], [4.0, 4.89, 34.54], [0.94, 1.86, 33.94], [3.33, 0.29, 33.71], [1.62, 4.86, 33.11], [0.1, 5.95, 33.05], [3.11, 2.86, 33.05], [2.14, 1.3, 32.48], [1.33, 7.28, 32.02], [1.12, 2.41, 31.28], [3.51, 0.99, 31.17], [3.69, 3.7, 30.43], [4.52, 2.1, 29.97], [0.68, 0.54, 29.39], [2.4, 5.05, 29.4], [3.89, 6.18, 29.35], [0.87, 3.09, 28.67], [3.27, 1.53, 28.56], [1.49, 6.07, 27.88], [0.01, 7.23, 27.82], [3.07, 4.1, 27.86], [2.14, 2.5, 27.27], [1.22, 0.95, 26.79], [3.46, 2.31, 25.96]], "largest_force_eV_per_A": 0.021}, "notes_on_the_results": {"warnings": ["TeO₂'s bare levels, and so the dipole, are those of its partly filled plane, and may be far from a real surface's. So may the line-up, where the crystals hardly bond.", "The joined cell has rearranged, moving an atom of O in TeO₂ by 1.7 Å, and another search could end elsewhere.", "The crystals have begun to react or mix, and the values include that. These atoms have lost at least half of their shortest bonds to their own crystal, and are bonded to the other: 1 O of TeO₂ (from Te to Te).", "In the joined cell, through much of the slab of Te₂O₅, some distances between neighbours have changed by about 0.4 Å beyond any strain, so it may no longer have the structure that is named."]}, "run_times": ["structure search with the learned potential PET-MAD and D3 (104 atoms): 409 s on 16 vCPUs (Intel Xeon).", "r²SCAN+rVV10 potentials and edges of a bulk crystal in our DFT code, 2 runs (12 to 14 atoms): 5 to 13 s each on 16 vCPUs (AMD EPYC).", "HSE06 band edges of a bulk crystal in our DFT code, 2 runs (12 to 14 atoms): 10 to 17 s each on 16 vCPUs (AMD EPYC).", "r²SCAN+rVV10 relaxation of a slab in our DFT code, 6 runs (48 to 104 atoms): 44 to 580 s each on 16 vCPUs (AMD EPYC).", "r²SCAN+rVV10 single point of a slab in our DFT code, 5 runs (48 to 104 atoms): 32 to 239 s each on 16 vCPUs (AMD EPYC, Intel Xeon)."]}